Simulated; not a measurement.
{"subject": "Diffusion of Au's own atoms along the Σ5 (210)[001] symmetric tilt boundary of Au (fcc)", "series": ["Solutes and the host's own atoms diffusing along the Σ5 (210)[001] symmetric tilt boundary of Au (fcc), in which the moving element changes", "Diffusion of the host's own atoms along grain boundaries of Au (fcc), in which the boundary changes", "Diffusion of the host's own atoms along the Σ5 (210)[001] symmetric tilt boundary of metals, in which the host changes"], "method": "Plane-wave PAW r²SCAN, at a cutoff of 420 eV, with no spin–orbit coupling, zero-point energy, tunnelling or entropy. The periodic cell has 116 sites and one defect, 8.2 Å from its images. Its size is fixed, as are the atoms at its second boundary, 13.7 Å away. The perfect crystal's cell has 108 sites, and meshes that are about as dense. A learned potential proposed the defect's forms and the hops between them, some of several atoms at once, within about 4.5 Å of the boundary. An optimiser of ours then relaxed on r²SCAN's forces the forms that might be lowest, and the forms and saddles of the lowest routes, aiming at 0.03 eV/Å, on 5 k-points and with a Gaussian smearing of 0.25 eV. Those runs had no spin. Hops in which atoms pass from site to site in a ring round the cell were left out. Each relaxed hop was traced from end to end, in steps that move no atom by more than about 1 Å, so a short one may have no points but its ends and its top. No frequencies were calculated. Each energy is a single point on 26 k-points, with a search for lower electronic states, extrapolated from a smearing of 0.15 eV. There the program solves a few k-points and interpolates to the rest, and the search's trials take a coarser mesh. The other methods are such single points on r²SCAN's deciding structures, on 26 k-points, scaled to their own volume of Au: PBEsol (330 eV, lengths × 0.9893) and RPBE (330 eV, lengths × 1.0183). Lengths, charges and moments are r²SCAN's. A route is a chain of hops that carries the defect on without end, at least partly along the named direction, and its migration barrier is its highest point over that defect's lowest form. An activation energy adds the cost of forming that defect, with the host's atoms taken from or given to the perfect crystal.", "known_errors": "In random cases without a gap, a second search, twice as hard and on another potential, changed the easiest direction's value by 0.03 eV on average (2% of the mean value), and by over 0.1 eV in 4 of 32, and the other direction's by 0.02 eV on average (1% of the mean value), and by over 0.1 eV in 3 of 32. In tests, mostly of metals' grain boundaries, a new search in a cell of about twice the area changed the easiest direction's value by 0.15 eV on average (8% of the mean value), and by over 0.1 eV in 7 of 12, and the other direction's by 0.13 eV on average (6% of the mean value), and by over 0.1 eV in 3 of 11. One ordered boundary or interface at 0 K isn't a real one, which is more disordered and has many routes.", "lab_check": "This sort missed its lab check, of activation energies in metals. Differences between guests in one metal were off by 0.41 eV, or 148% of their measured size. Differences between metals' self-diffusion were off by 0.50 eV, or 54% of their measured size. Most guests' measurements are of the triple product, which includes segregation, and were compared with the route's top over the guest in the perfect crystal. The median of three of our higher-energy boundaries stood for a polycrystal. Each was taken in its easiest direction, though a real polycrystal needs the harder ones too.", "clean_boundary": {"method": "r²SCAN", "crystal": "fcc", "sigma": 5, "disorientation_deg": 36.87, "energy_J_m2": 0.393, "excess_volume_A": 0.35, "work_of_separation_J_m2": 1.65, "roomiest_hole_radius_A": 2.23, "roomiest_hole_radius_in_the_bulk_A": 2.06, "repeat_in_coincidence_cells": 4, "found_by": "A search of 22,169 trials on interatomic potentials, ranked by the learned PET-MAD, varied the grains' slide, the boundary's number of atoms and its repeat, at the crystal's composition. r²SCAN relaxed the lowest candidates, and this is the lowest of those that ended soundly, or the simplest that ties with it. Another form lies within 3% of its energy."}, "doubts": ["Some of these results are doubtful; see the notes after them."], "in_the_perfect_crystal": [{"defect": "the Au vacancy", "searched": {"PET-MAD": {"starts": 5, "forms": 1, "paths": 1}, "r²SCAN": {"forms": 1, "paths": 1}}, "forms": [{"form": "A", "emptiest_Au_site_before_it_was_emptied": {"neighbours_A": {"Au": [2.92, 2.92, 2.92, 2.92, 2.92, 2.92, 2.92, 2.92, 2.92, 2.92, 2.92, 2.92]}, "next_atom_beyond_those_A": 4.12, "Voronoi_volume_A3": 17.5}, "nearest_atom_to_that_site_now_A": 2.85, "over_the_lowest_form_eV": {"r²SCAN": 0.0}}], "formation_energy_eV": {"r²SCAN": 0.43, "PBEsol": 0.62, "RPBE": 0.3}, "main_hops": [{"hop": 1, "between_forms": ["A", "A"], "atoms_that_move_A": [["Au", 2.79]], "Au_at_the_top": {"neighbours_A": {"Au": [2.68, 2.68, 2.68, 2.68, 3.12, 3.12, 3.12, 3.13]}, "next_atom_beyond_those_A": 3.8, "Voronoi_volume_A3": 21.7, "Bader_charge_e": -0.0}, "top_over_its_two_ends_eV": {"r²SCAN": [0.51, 0.51]}, "top_over_the_lowest_form_eV": {"r²SCAN": 0.51}}], "lowest_route_in_any_direction": {"hops_in_a_repeat": 1, "repeat_A": 2.91, "highest_hop": 1, "migration_barrier_eV": {"r²SCAN": 0.51, "PBEsol": 0.67, "RPBE": 0.46}}}, {"defect": "the Au interstitial", "searched": {"PET-MAD": {"starts": 36, "forms": 2, "paths": 119}, "r²SCAN": {"forms": 1, "paths": 1, "further_tops_looked_at": 4}}, "forms": [{"form": "A", "Au_atom_farthest_off_a_site": {"neighbours_A": {"Au": [2.51, 2.61, 2.61, 2.61, 2.61, 2.82, 3.06, 3.08, 3.09, 3.1]}, "next_atom_beyond_those_A": 4.07, "Voronoi_volume_A3": 16.1, "from_the_nearest_Au_site_A": 1.3, "Bader_charge_e": -0.06}, "host_atoms_well_off_their_sites": 2, "over_the_lowest_form_eV": {"r²SCAN": 0.0}}], "formation_energy_eV": {"r²SCAN": 3.18, "PBEsol": 3.86, "RPBE": 2.76}, "main_hops": [{"hop": 1, "between_forms": ["A", "A"], "atoms_that_move_A": [["Au", 1.21], ["Au", 0.97], ["Au", 0.96]], "Au_at_the_top": {"neighbours_A": {"Au": [2.54, 2.56, 2.59, 2.6, 2.63, 2.67]}, "next_atom_beyond_those_A": 3.13, "Voronoi_volume_A3": 16.3, "Bader_charge_e": -0.05}, "top_over_its_two_ends_eV": {"r²SCAN": [0.01, 0.01]}, "top_over_the_lowest_form_eV": {"r²SCAN": 0.01}}], "lowest_route_in_any_direction": {"hops_in_a_repeat": 2, "repeat_A": 4.12, "highest_hop": 1, "migration_barrier_eV": {"r²SCAN": 0.01, "PBEsol": 0.03, "RPBE": 0.02}}}], "at_the_boundary": [{"defect": "the Au vacancy", "searched": {"PET-MAD": {"starts": 51, "forms": 71, "paths": 1091}, "r²SCAN": {"forms": 16, "paths": 8, "further_tops_looked_at": 82}}, "forms": [{"form": "A", "emptiest_Au_site_before_it_was_emptied": {"height_A": 0.56, "neighbours_A": {"Au": [2.73, 2.76, 2.8, 2.8, 2.82, 2.84, 2.84, 2.88, 2.95, 2.95]}, "next_atom_beyond_those_A": 3.8, "Voronoi_volume_A3": 17.5}, "nearest_atom_to_that_site_now_A": 1.76, "host_atoms_well_off_their_sites": 1, "over_the_lowest_form_eV": {"r²SCAN": 0.0}}, {"form": "B", "emptiest_Au_site_before_it_was_emptied": {"height_A": 0.56, "neighbours_A": {"Au": [2.73, 2.76, 2.8, 2.8, 2.82, 2.84, 2.84, 2.88, 2.95, 2.95]}, "next_atom_beyond_those_A": 3.8, "Voronoi_volume_A3": 17.5}, "nearest_atom_to_that_site_now_A": 2.0, "host_atoms_well_off_their_sites": 4, "over_the_lowest_form_eV": {"r²SCAN": 0.0}}, {"form": "C", "emptiest_Au_site_before_it_was_emptied": {"height_A": 0.49, "neighbours_A": {"Au": [2.73, 2.75, 2.8, 2.84, 2.84, 2.85, 2.87, 2.91, 3.05, 3.23, 3.33]}, "next_atom_beyond_those_A": 4.04, "Voronoi_volume_A3": 18.3}, "nearest_atom_to_that_site_now_A": 1.89, "host_atoms_well_off_their_sites": 5, "over_the_lowest_form_eV": {"r²SCAN": 0.01}}, {"form": "D", "emptiest_Au_site_before_it_was_emptied": {"height_A": 0.5, "neighbours_A": {"Au": [2.73, 2.75, 2.8, 2.84, 2.84, 2.85, 2.87, 2.91, 3.05, 3.22, 3.33]}, "next_atom_beyond_those_A": 4.05, "Voronoi_volume_A3": 18.3}, "nearest_atom_to_that_site_now_A": 1.79, "host_atoms_well_off_their_sites": 6, "over_the_lowest_form_eV": {"r²SCAN": 0.01}}, {"form": "E", "emptiest_Au_site_before_it_was_emptied": {"height_A": 0.5, "neighbours_A": {"Au": [2.73, 2.75, 2.8, 2.84, 2.84, 2.85, 2.87, 2.91, 3.05, 3.22, 3.33]}, "next_atom_beyond_those_A": 4.05, "Voronoi_volume_A3": 18.3}, "nearest_atom_to_that_site_now_A": 1.9, "host_atoms_well_off_their_sites": 5, "over_the_lowest_form_eV": {"r²SCAN": 0.01}}, {"form": "F", "emptiest_Au_site_before_it_was_emptied": {"height_A": 2.19, "neighbours_A": {"Au": [2.83, 2.84, 2.84, 2.85, 2.87, 2.88, 2.92, 2.96, 2.98, 3.0, 3.03]}, "next_atom_beyond_those_A": 3.94, "Voronoi_volume_A3": 18.2}, "nearest_atom_to_that_site_now_A": 2.22, "host_atoms_well_off_their_sites": 4, "over_the_lowest_form_eV": {"r²SCAN": 0.05}}, {"form": "G", "emptiest_Au_site_before_it_was_emptied": {"height_A": 2.51, "neighbours_A": {"Au": [2.73, 2.73, 2.79, 2.79, 2.8, 2.81, 2.91, 2.91, 2.91, 2.91, 3.33]}, "next_atom_beyond_those_A": 3.83, "Voronoi_volume_A3": 17.2}, "nearest_atom_to_that_site_now_A": 2.51, "over_the_lowest_form_eV": {"r²SCAN": 0.06}}, {"form": "H", "emptiest_Au_site_before_it_was_emptied": {"height_A": 1.34, "neighbours_A": {"Au": [2.73, 2.76, 2.86, 2.87, 2.9, 2.9, 2.92, 2.92, 3.33, 3.33, 3.36, 3.36]}, "next_atom_beyond_those_A": 4.02, "Voronoi_volume_A3": 19.2}, "nearest_atom_to_that_site_now_A": 2.51, "over_the_lowest_form_eV": {"r²SCAN": 0.18}}, {"form": "I", "emptiest_Au_site_before_it_was_emptied": {"height_A": 3.11, "neighbours_A": {"Au": [2.84, 2.85, 2.88, 2.89, 2.9, 2.91, 2.92, 2.94, 2.96, 2.98, 2.98]}, "next_atom_beyond_those_A": 3.53, "Voronoi_volume_A3": 18.2}, "nearest_atom_to_that_site_now_A": 1.69, "host_atoms_well_off_their_sites": 3, "over_the_lowest_form_eV": {"r²SCAN": 0.19}}, {"form": "J", "emptiest_Au_site_before_it_was_emptied": {"height_A": 1.35, "neighbours_A": {"Au": [2.75, 2.85, 2.86, 2.89, 2.91, 2.91, 2.93, 2.95, 2.98, 3.0, 3.36]}, "next_atom_beyond_those_A": 3.81, "Voronoi_volume_A3": 18.9}, "nearest_atom_to_that_site_now_A": 2.5, "host_atoms_well_off_their_sites": 3, "over_the_lowest_form_eV": {"r²SCAN": 0.2}}, {"form": "K", "emptiest_Au_site_before_it_was_emptied": {"height_A": 0.56, "neighbours_A": {"Au": [2.73, 2.76, 2.8, 2.8, 2.82, 2.84, 2.84, 2.88, 2.95, 2.95]}, "next_atom_beyond_those_A": 3.8, "Voronoi_volume_A3": 17.5}, "nearest_atom_to_that_site_now_A": 1.96, "host_atoms_well_off_their_sites": 5, "over_the_lowest_form_eV": {"r²SCAN": 0.21}}, {"form": "L", "emptiest_Au_site_before_it_was_emptied": {"height_A": 0.49, "neighbours_A": {"Au": [2.73, 2.75, 2.8, 2.84, 2.84, 2.85, 2.87, 2.91, 3.05, 3.23, 3.33]}, "next_atom_beyond_those_A": 4.04, "Voronoi_volume_A3": 18.3}, "nearest_atom_to_that_site_now_A": 2.18, "host_atoms_well_off_their_sites": 2, "over_the_lowest_form_eV": {"r²SCAN": 0.21}}, {"form": "M", "emptiest_Au_site_before_it_was_emptied": {"height_A": 0.56, "neighbours_A": {"Au": [2.73, 2.76, 2.8, 2.8, 2.82, 2.84, 2.84, 2.88, 2.95, 2.95]}, "next_atom_beyond_those_A": 3.8, "Voronoi_volume_A3": 17.5}, "nearest_atom_to_that_site_now_A": 1.85, "host_atoms_well_off_their_sites": 2, "over_the_lowest_form_eV": {"r²SCAN": 0.25}}], "formation_energy_eV": {"r²SCAN": 0.23, "PBEsol": 0.26, "RPBE": 0.2}, "main_hops": [{"hop": 1, "between_forms": ["D", "I"], "atoms_that_move_A": [["Au", 1.85], ["Au", 1.34]], "Au_at_the_top": {"height_A": 0.03, "neighbours_A": {"Au": [2.71, 2.74, 2.74, 2.78, 2.81, 2.83]}, "next_atom_beyond_those_A": 3.25, "Voronoi_volume_A3": 19.8, "Bader_charge_e": -0.01}, "top_over_its_two_ends_eV": {"r²SCAN": [0.28, 0.1]}, "top_over_the_lowest_form_eV": {"r²SCAN": 0.29}}, {"hop": 2, "between_forms": ["A", "K"], "atoms_that_move_A": [["Au", 1.86], ["Au", 1.08], ["Au", 1.07], ["Au", 1.02], ["Au", 0.93]], "Au_at_the_top": {"height_A": 0.13, "neighbours_A": {"Au": [2.72, 2.72, 2.73, 2.73, 2.77, 2.93, 3.01, 3.04]}, "next_atom_beyond_those_A": 3.41, "Voronoi_volume_A3": 19.4, "Bader_charge_e": -0.03}, "top_over_its_two_ends_eV": {"r²SCAN": [0.29, 0.08]}, "top_over_the_lowest_form_eV": {"r²SCAN": 0.29}}, {"hop": 3, "between_forms": ["E", "K"], "atoms_that_move_A": [["Au", 2.1], ["Au", 1.3]], "Au_at_the_top": {"height_A": 0.02, "neighbours_A": {"Au": [2.72, 2.73, 2.73, 2.74, 2.83, 2.86]}, "next_atom_beyond_those_A": 3.18, "Voronoi_volume_A3": 20.0, "Bader_charge_e": -0.02}, "top_over_its_two_ends_eV": {"r²SCAN": [0.28, 0.08]}, "top_over_the_lowest_form_eV": {"r²SCAN": 0.29}}, {"hop": 4, "between_forms": ["A", "A"], "atoms_that_move_A": [["Au", 2.23], ["Au", 1.89], ["Au", 1.02]], "Au_at_the_top": {"height_A": 0.01, "neighbours_A": {"Au": [2.75, 2.75, 2.77, 2.78, 2.79, 2.93, 3.02]}, "next_atom_beyond_those_A": 3.42, "Voronoi_volume_A3": 20.9, "Bader_charge_e": -0.0}, "top_over_its_two_ends_eV": {"r²SCAN": [0.3, 0.3]}, "top_over_the_lowest_form_eV": {"r²SCAN": 0.3}}, {"hop": 5, "between_forms": ["L", "I"], "atoms_that_move_A": [["Au", 1.6]], "Au_at_the_top": {"height_A": 2.27, "neighbours_A": {"Au": [2.72, 2.73, 2.76, 2.83, 2.86, 3.04, 3.07, 3.21, 3.24, 3.24]}, "next_atom_beyond_those_A": 3.61, "Voronoi_volume_A3": 19.9, "Bader_charge_e": 0.02}, "top_over_its_two_ends_eV": {"r²SCAN": [0.09, 0.11]}, "top_over_the_lowest_form_eV": {"r²SCAN": 0.3}}], "lowest_route_along_[001]": {"hops_in_a_repeat": 7, "repeat_A": {"[001]": 8.25, "[1-20]": 0.0}, "highest_hop": 5, "migration_barrier_eV": {"r²SCAN": 0.3, "PBEsol": 0.39, "RPBE": 0.23}}, "lowest_route_along_[1-20]": {"hops_in_a_repeat": 2, "repeat_A": {"[001]": 0.0, "[1-20]": 9.22}, "highest_hop": 4, "migration_barrier_eV": {"r²SCAN": 0.3, "PBEsol": 0.38, "RPBE": 0.25}}}, {"defect": "the Au interstitial", "searched": {"PET-MAD": {"starts": 189, "forms": 52, "paths": 1173}, "r²SCAN": {"forms": 11, "paths": 6, "further_tops_looked_at": 63}}, "forms": [{"form": "A", "Au_atom_farthest_off_a_site": {"height_A": 1.02, "neighbours_A": {"Au": [2.65, 2.74, 2.75, 2.76, 2.78, 2.78, 2.87, 2.88, 2.89, 2.92]}, "next_atom_beyond_those_A": 3.93, "Voronoi_volume_A3": 16.6, "from_the_nearest_Au_site_A": 2.14, "Bader_charge_e": -0.04}, "host_atoms_well_off_their_sites": 2, "over_the_lowest_form_eV": {"r²SCAN": 0.0}}, {"form": "B", "Au_atom_farthest_off_a_site": {"height_A": 0.85, "neighbours_A": {"Au": [2.7, 2.7, 2.7, 2.74, 2.78, 2.78, 2.87, 2.88, 2.94]}, "next_atom_beyond_those_A": 3.33, "Voronoi_volume_A3": 17.2, "from_the_nearest_Au_site_A": 2.02, "Bader_charge_e": -0.05}, "host_atoms_well_off_their_sites": 8, "over_the_lowest_form_eV": {"r²SCAN": 0.0}}, {"form": "C", "Au_atom_farthest_off_a_site": {"height_A": 0.74, "neighbours_A": {"Au": [2.7, 2.75, 2.76, 2.77, 2.8, 2.84, 2.88, 2.94, 2.98, 3.0, 3.15]}, "next_atom_beyond_those_A": 3.86, "Voronoi_volume_A3": 17.2, "from_the_nearest_Au_site_A": 1.86, "Bader_charge_e": -0.02}, "host_atoms_well_off_their_sites": 5, "over_the_lowest_form_eV": {"r²SCAN": 0.03}}, {"form": "D", "Au_atom_farthest_off_a_site": {"height_A": 0.88, "neighbours_A": {"Au": [2.67, 2.69, 2.71, 2.73, 2.8, 2.83, 2.85, 2.87, 2.89]}, "next_atom_beyond_those_A": 3.45, "Voronoi_volume_A3": 17.2, "from_the_nearest_Au_site_A": 1.98, "Bader_charge_e": -0.05}, "host_atoms_well_off_their_sites": 3, "over_the_lowest_form_eV": {"r²SCAN": 0.06}}, {"form": "E", "Au_atom_farthest_off_a_site": {"height_A": 0.96, "neighbours_A": {"Au": [2.63, 2.71, 2.73, 2.79, 2.82, 2.86, 2.87, 2.89, 3.05, 3.26]}, "next_atom_beyond_those_A": 3.75, "Voronoi_volume_A3": 17.6, "from_the_nearest_Au_site_A": 2.16, "Bader_charge_e": -0.04}, "host_atoms_well_off_their_sites": 7, "over_the_lowest_form_eV": {"r²SCAN": 0.07}}, {"form": "F", "Au_atom_farthest_off_a_site": {"height_A": 0.94, "neighbours_A": {"Au": [2.64, 2.73, 2.73, 2.77, 2.84, 2.84, 2.85, 2.93, 2.98]}, "next_atom_beyond_those_A": 3.46, "Voronoi_volume_A3": 17.6, "from_the_nearest_Au_site_A": 2.12, "Bader_charge_e": -0.05}, "host_atoms_well_off_their_sites": 7, "over_the_lowest_form_eV": {"r²SCAN": 0.1}}, {"form": "G", "Au_atom_farthest_off_a_site": {"height_A": 0.91, "neighbours_A": {"Au": [2.67, 2.7, 2.73, 2.76, 2.78, 2.8, 2.8, 2.84, 3.03]}, "next_atom_beyond_those_A": 3.41, "Voronoi_volume_A3": 17.1, "from_the_nearest_Au_site_A": 2.03, "Bader_charge_e": -0.05}, "host_atoms_well_off_their_sites": 7, "over_the_lowest_form_eV": {"r²SCAN": 0.14}}, {"form": "H", "Au_atom_farthest_off_a_site": {"height_A": 0.86, "neighbours_A": {"Au": [2.68, 2.7, 2.72, 2.72, 2.75, 2.83, 2.85, 2.87, 2.97, 3.22]}, "next_atom_beyond_those_A": 3.62, "Voronoi_volume_A3": 17.2, "from_the_nearest_Au_site_A": 1.43, "Bader_charge_e": -0.03}, "host_atoms_well_off_their_sites": 2, "over_the_lowest_form_eV": {"r²SCAN": 0.16}}], "formation_energy_eV": {"r²SCAN": 0.47, "PBEsol": 0.6, "RPBE": 0.39}, "main_hops": [{"hop": 1, "between_forms": ["A", "C"], "atoms_that_move_A": [["Au", 1.27], ["Au", 1.25], ["Au", 1.24], ["Au", 0.92], ["Au", 0.89]], "Au_at_the_top": {"height_A": 1.1, "neighbours_A": {"Au": [2.78, 2.81, 2.88, 2.92, 2.94, 2.99, 3.0, 3.05, 3.1, 3.12, 3.26]}, "next_atom_beyond_those_A": 3.84, "Voronoi_volume_A3": 19.8, "Bader_charge_e": 0.01}, "top_over_its_two_ends_eV": {"r²SCAN": [0.1, 0.07]}, "top_over_the_lowest_form_eV": {"r²SCAN": 0.1}}, {"hop": 2, "between_forms": ["E", "A"], "atoms_that_move_A": [["Au", 1.61], ["Au", 1.1]], "Au_at_the_top": {"height_A": 0.21, "neighbours_A": {"Au": [2.76, 2.77, 2.77, 2.79, 2.85, 2.85, 2.88, 3.14, 3.33, 3.42]}, "next_atom_beyond_those_A": 3.56, "Voronoi_volume_A3": 19.3, "Bader_charge_e": -0.01}, "top_over_its_two_ends_eV": {"r²SCAN": [0.07, 0.14]}, "top_over_the_lowest_form_eV": {"r²SCAN": 0.14}}, {"hop": 3, "between_forms": ["G", "D"], "atoms_that_move_A": [["Au", 0.74]], "Au_at_the_top": {"height_A": 0.59, "neighbours_A": {"Au": [2.85, 2.86, 2.89, 2.9, 2.92, 2.96, 2.96, 3.08, 3.15, 3.24, 3.38, 3.56]}, "next_atom_beyond_those_A": 3.74, "Voronoi_volume_A3": 20.3, "Bader_charge_e": 0.02}, "top": "Its higher end, as no barrier was found between the two.", "top_over_its_two_ends_eV": {"r²SCAN": [0.0, 0.09]}, "top_over_the_lowest_form_eV": {"r²SCAN": 0.14}}, {"hop": 4, "between_forms": ["E", "C"], "atoms_that_move_A": [["Au", 2.5], ["Au", 1.95], ["Au", 1.83], ["Au", 0.86]], "Au_at_the_top": {"height_A": 1.03, "neighbours_A": {"Au": [2.64, 2.69, 2.73, 2.75, 2.75, 2.79, 2.8, 2.84]}, "next_atom_beyond_those_A": 3.52, "Voronoi_volume_A3": 17.7, "Bader_charge_e": -0.03}, "top_over_its_two_ends_eV": {"r²SCAN": [0.15, 0.2]}, "top_over_the_lowest_form_eV": {"r²SCAN": 0.22}}, {"hop": 5, "between_forms": ["D", "H"], "atoms_that_move_A": [["Au", 1.91], ["Au", 1.68], ["Au", 1.36], ["Au", 1.11], ["Au", 0.94]], "Au_at_the_top": {"height_A": 0.9, "neighbours_A": {"Au": [2.67, 2.67, 2.67, 2.74, 2.75, 2.78, 2.78, 2.95, 3.23, 3.28]}, "next_atom_beyond_those_A": 3.64, "Voronoi_volume_A3": 17.3, "Bader_charge_e": -0.03}, "top_over_its_two_ends_eV": {"r²SCAN": [0.21, 0.11]}, "top_over_the_lowest_form_eV": {"r²SCAN": 0.27}}, {"hop": 6, "between_forms": ["G", "H"], "atoms_that_move_A": [["Au", 2.24], ["Au", 1.8], ["Au", 1.58], ["Au", 1.5], ["Au", 1.31], ["Au", 1.04], ["Au", 1.01], ["Au", 0.9], ["Au", 0.89]], "Au_at_the_top": {"height_A": 0.89, "neighbours_A": {"Au": [2.66, 2.66, 2.68, 2.73, 2.75, 2.77, 2.78, 2.97, 3.25]}, "next_atom_beyond_those_A": 3.4, "Voronoi_volume_A3": 17.3, "Bader_charge_e": -0.03}, "top_over_its_two_ends_eV": {"r²SCAN": [0.13, 0.11]}, "top_over_the_lowest_form_eV": {"r²SCAN": 0.27}}], "lowest_route_along_[001]": {"hops_in_a_repeat": 3, "repeat_A": {"[001]": 8.25, "[1-20]": 0.0}, "highest_hop": 6, "migration_barrier_eV": {"r²SCAN": 0.27, "PBEsol": 0.28, "RPBE": 0.25}}, "lowest_route_along_[1-20]": {"hops_in_a_repeat": 6, "repeat_A": {"[001]": 0.0, "[1-20]": 9.22}, "highest_hop": 4, "migration_barrier_eV": {"r²SCAN": 0.22, "PBEsol": 0.28, "RPBE": 0.22}}}], "result": {"in the perfect crystal": {"carried_in_r²SCAN_by": "the Au vacancy", "activation_energy_eV": {"r²SCAN": 0.94, "PBEsol": 1.29, "RPBE": 0.76}}, "along [001]": {"carried_in_r²SCAN_by": "the Au vacancy", "activation_energy_eV": {"r²SCAN": 0.53, "PBEsol": 0.65, "RPBE": 0.43}}, "along [1-20]": {"carried_in_r²SCAN_by": "the Au vacancy", "activation_energy_eV": {"r²SCAN": 0.52, "PBEsol": 0.64, "RPBE": 0.44}}, "easiest_direction_less_the_perfect_crystal_eV": {"r²SCAN": -0.41, "PBEsol": -0.65, "RPBE": -0.34}, "agreement": "The methods agree on the sign. In r²SCAN, PBEsol and RPBE the activation energy is lower along the boundary. They span 0.31 eV, or 48% of the largest.", "log10_rates": {"about": "The common logarithm of (kT/h) exp(−E/kT), per second, with that activation energy as E. The prefactor is assumed, and entropies and correlation are left out, so it may be off by a few powers of ten.", "at_100_C": {"easiest direction": {"r²SCAN": 5.9, "PBEsol": 4.2, "RPBE": 7.1, "spread": 2.9}, "perfect crystal": {"r²SCAN": 0.2, "PBEsol": -4.5, "RPBE": 2.6, "spread": 7.1}}, "at_400_C": {"easiest direction": {"r²SCAN": 9.3, "PBEsol": 8.4, "RPBE": 9.9, "spread": 1.5}, "perfect crystal": {"r²SCAN": 6.1, "PBEsol": 3.5, "RPBE": 7.5, "spread": 4.0}}}}, "structures": {"of": "the Au vacancy, at the boundary, relaxed in r²SCAN", "cell_A": [[8.249, 0.0, 0.0], [0.0, 9.2226, 0.0], [0.0, 0.0, 27.4484]], "boundary_at_z_A": 13.72, "symbols": "Au Au Au Au Au Au Au Au Au Au Au Au Au Au Au Au Au Au Au Au Au Au Au Au Au Au Au Au Au Au Au Au Au Au Au Au Au Au Au Au Au Au Au Au Au Au Au Au Au Au Au Au Au Au Au Au Au Au Au Au Au Au Au Au Au Au Au Au Au Au Au Au Au Au Au Au Au Au Au Au Au Au Au Au Au Au Au Au Au Au Au Au Au Au Au Au Au Au Au Au Au Au Au Au Au Au Au Au Au Au Au Au Au Au Au", "lowest_form_A": [[4.62, 3.72, 0.49], [1.56, 3.72, 0.5], [7.22, 8.39, 0.56], [3.09, 1.33, 0.61], [7.22, 1.81, 1.34], [5.21, 6.38, 1.35], [0.98, 6.38, 1.35], [0.98, 1.77, 26.1], [5.21, 1.76, 26.1], [7.22, 6.43, 26.11], [3.09, 5.94, 26.84], [7.22, 3.78, 26.89], [1.56, 8.34, 26.95], [4.62, 8.33, 26.95], [5.06, 0.03, 2.2], [1.12, 0.02, 2.19], [7.22, 4.54, 2.23], [3.1, 4.74, 2.52], [5.13, 2.75, 3.13], [1.06, 2.75, 3.13], [3.1, 7.45, 3.19], [7.22, 7.35, 3.2], [3.09, 0.97, 4.03], [7.22, 0.91, 4.07], [5.21, 5.52, 4.18], [0.98, 5.53, 4.18], [1.04, 8.3, 5.01], [5.16, 8.3, 5.03], [7.23, 3.66, 5.07], [3.1, 3.66, 5.13], [5.17, 1.85, 5.91], [1.04, 1.84, 5.94], [3.11, 6.43, 6.0], [7.21, 6.44, 6.02], [3.09, -0.01, 6.85], [7.24, -0.0, 6.85], [1.04, 4.58, 6.96], [5.17, 4.59, 6.97], [1.05, 7.34, 7.79], [5.16, 7.36, 7.85], [7.24, 2.77, 7.87], [3.09, 2.77, 7.88], [5.17, 0.95, 8.61], [1.04, 0.94, 8.72], [3.1, 5.5, 8.82], [7.24, 5.49, 8.82], [7.31, 8.26, 9.6], [3.03, 8.26, 9.61], [1.05, 3.63, 9.83], [5.18, 3.61, 9.8], [1.05, 6.38, 10.71], [5.17, 6.33, 10.68], [7.24, 1.86, 10.67], [3.11, 1.86, 10.67], [5.17, 9.09, 11.17], [1.05, 0.1, 11.48], [7.23, 4.57, 11.61], [3.13, 4.57, 11.61], [7.31, 7.48, 12.4], [3.03, 7.48, 12.41], [1.05, 3.69, 13.25], [5.18, 3.43, 13.2], [6.63, 0.89, 13.23], [3.73, 0.89, 13.23], [3.26, 5.48, 14.22], [7.09, 5.49, 14.23], [1.05, 0.97, 14.11], [5.17, 7.66, 14.39], [1.05, 7.39, 14.64], [3.1, 2.79, 15.1], [7.25, 2.79, 15.11], [3.15, 9.13, 15.81], [7.2, 9.13, 15.81], [1.05, 4.71, 15.97], [5.17, 4.57, 16.06], [3.12, 6.5, 16.82], [7.22, 6.5, 16.82], [5.17, 1.77, 16.8], [1.05, 1.82, 16.86], [5.17, 8.27, 17.67], [1.04, 8.29, 17.68], [3.09, 3.71, 17.83], [7.25, 3.7, 17.84], [7.22, 0.91, 18.64], [3.11, 0.91, 18.65], [1.04, 5.56, 18.74], [5.17, 5.56, 18.75], [3.1, 7.38, 19.59], [7.23, 7.39, 19.59], [5.16, 2.76, 19.63], [1.04, 2.76, 19.64], [5.17, 9.22, 20.5], [1.03, 9.21, 20.5], [7.22, 4.62, 20.59], [3.1, 4.62, 20.59], [7.22, 1.85, 21.44], [3.1, 1.84, 21.46], [1.03, 6.46, 21.51], [5.16, 6.46, 21.51], [3.1, 8.28, 22.32], [7.22, 8.27, 22.38], [5.16, 3.7, 22.43], [1.04, 3.7, 22.43], [0.98, 0.92, 23.27], [5.21, 0.92, 23.27], [7.22, 5.52, 23.38], [3.1, 5.59, 23.41], [7.22, 2.75, 24.25], [3.1, 2.85, 24.26], [1.06, 7.37, 24.32], [5.13, 7.37, 24.32], [3.09, 0.13, 24.93], [7.22, 9.15, 25.22], [1.12, 4.64, 25.25], [5.06, 4.64, 25.25]], "top_of_the_easiest_route_A": [[4.62, 3.72, 0.49], [1.56, 3.72, 0.5], [7.22, 8.39, 0.56], [3.09, 1.33, 0.61], [7.22, 1.81, 1.34], [5.21, 6.38, 1.35], [0.98, 6.38, 1.35], [0.98, 1.77, 26.1], [5.21, 1.76, 26.1], [7.22, 6.43, 26.11], [3.09, 5.94, 26.84], [7.22, 3.78, 26.89], [1.56, 8.34, 26.95], [4.62, 8.33, 26.95], [5.06, 0.03, 2.2], [1.12, 0.02, 2.2], [7.22, 4.54, 2.23], [3.1, 4.74, 2.52], [5.13, 2.75, 3.13], [1.06, 2.75, 3.12], [3.1, 7.46, 3.18], [7.22, 7.36, 3.2], [3.1, 0.97, 4.03], [7.22, 0.9, 4.07], [5.22, 5.52, 4.17], [0.98, 5.53, 4.17], [1.04, 8.3, 5.01], [5.16, 8.3, 5.02], [7.23, 3.65, 5.06], [3.1, 3.65, 5.12], [5.17, 1.84, 5.93], [1.04, 1.83, 5.93], [3.11, 6.44, 5.98], [7.22, 6.45, 6.0], [3.1, -0.01, 6.86], [7.24, -0.01, 6.86], [1.04, 4.58, 6.92], [5.17, 4.59, 6.94], [1.05, 7.35, 7.81], [5.17, 7.37, 7.83], [7.24, 2.75, 7.85], [3.1, 2.75, 7.86], [5.18, 0.92, 8.66], [1.05, 0.94, 8.72], [3.09, 5.5, 8.77], [7.26, 5.5, 8.77], [7.32, 8.26, 9.64], [3.03, 8.26, 9.65], [1.06, 3.64, 9.79], [5.18, 3.62, 9.74], [1.06, 6.36, 10.7], [5.18, 6.39, 10.59], [7.25, 1.87, 10.64], [3.12, 1.87, 10.64], [5.18, 9.07, 11.25], [1.06, 0.13, 11.54], [7.16, 4.59, 11.54], [3.22, 4.58, 11.53], [7.39, 7.48, 12.45], [2.96, 7.48, 12.48], [1.07, 4.74, 13.25], [5.19, 3.27, 13.06], [6.76, 0.9, 13.21], [3.62, 0.9, 13.21], [3.65, 5.48, 14.18], [6.74, 5.49, 14.19], [1.06, 1.85, 13.74], [5.18, 7.9, 14.34], [1.04, 7.34, 14.68], [3.2, 2.86, 15.14], [7.16, 2.85, 15.14], [3.05, 9.16, 15.76], [7.3, 9.17, 15.77], [1.05, 4.66, 16.02], [5.18, 4.55, 16.27], [3.1, 6.5, 16.76], [7.25, 6.5, 16.77], [5.18, 1.69, 16.82], [1.06, 1.81, 16.76], [5.17, 8.23, 17.63], [1.05, 8.29, 17.65], [3.06, 3.7, 17.89], [7.29, 3.69, 17.9], [7.24, 0.89, 18.62], [3.1, 0.9, 18.62], [1.04, 5.57, 18.76], [5.17, 5.59, 18.83], [3.1, 7.39, 19.57], [7.24, 7.39, 19.58], [5.16, 2.75, 19.62], [1.05, 2.73, 19.66], [5.17, 9.21, 20.47], [1.04, 9.2, 20.49], [7.23, 4.62, 20.62], [3.1, 4.62, 20.62], [7.22, 1.84, 21.44], [3.11, 1.83, 21.46], [1.04, 6.46, 21.53], [5.17, 6.47, 21.54], [3.1, 8.28, 22.32], [7.22, 8.28, 22.38], [5.16, 3.7, 22.44], [1.04, 3.7, 22.44], [0.98, 0.92, 23.26], [5.21, 0.91, 23.27], [7.22, 5.52, 23.39], [3.1, 5.59, 23.43], [7.22, 2.74, 24.25], [3.1, 2.85, 24.26], [1.06, 7.37, 24.32], [5.13, 7.37, 24.33], [3.09, 0.13, 24.93], [7.22, 9.15, 25.22], [1.12, 4.64, 25.25], [5.06, 4.64, 25.25]]}, "notes_on_the_results": {"doubts": ["For the Au interstitial, at the boundary: its highest hop along [001] moves 9 atoms at once, by 12.3 Å in all, in a cell only 8.2 Å wide, so its barrier may depend on that width.", "For the Au interstitial, at the boundary: its highest hop along [1-20] moves 4 atoms at once, by 7.1 Å in all, in a cell only 8.2 Å wide, so its barrier may depend on that width."]}, "run_times": ["search for forms and paths on the learned potential PET-MAD, 2 runs (115 to 117 atoms): 3,373 to 3,902 s each on 16 vCPUs (AMD EPYC).", "r²SCAN relaxations of forms, paths and saddles in the DFT code, 100 runs (107 to 117 atoms): 83 to 2,821 s each on 8 vCPUs (AMD EPYC, Intel Xeon).", "search for forms and paths on the learned potential PET-MAD, 30 runs (107 to 117 atoms): 3 to 1,087 s each on 8 vCPUs (AMD EPYC, Intel Xeon).", "r²SCAN single point, with a search for lower electronic states, in the DFT code, 32 runs (115 to 117 atoms): 31 to 44 s each on one H100.", "PBEsol stresses of the perfect crystal, for its lattice, in the DFT code (1 atoms): 5 s on 16 vCPUs (AMD EPYC).", "PBEsol single point, with a search for lower electronic states, in the DFT code, 11 runs (115 to 117 atoms): 17 to 25 s each on one H100.", "RPBE stresses of the perfect crystal, for its lattice, in the DFT code (1 atoms): 8 s on 16 vCPUs (AMD EPYC).", "RPBE single point, with a search for lower electronic states, in the DFT code, 11 runs (115 to 117 atoms): 17 to 23 s each on one H100.", "r²SCAN single point, with a search for lower electronic states, in the DFT code, 5 runs (107 to 109 atoms): 30 to 39 s each on one H200.", "PBEsol single point, with a search for lower electronic states, in the DFT code, 5 runs (107 to 109 atoms): 17 to 22 s each on one H200.", "RPBE single point, with a search for lower electronic states, in the DFT code, 5 runs (107 to 109 atoms): 12 to 17 s each on one H200."]}